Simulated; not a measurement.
{"material": "P6₃/mmc Zr(0001) on Cmc2₁ SrBi₂Ta₂O₉(110)", "family": "metals on semiconductors and insulators", "design": {"substrate": "SrBi2Ta2O9", "film": "Zr", "fit": 1}, "method": "One abrupt interface between two stoichiometric slabs in vacuum, at 0 K, with the film strained to the substrate. Indices are on the axes of each space group's standard setting. Each crystal was relaxed beforehand in r²SCAN+rVV10 in VASP. The learned potential PET-MAD ranked its faces and endings, and with D3 chose the arrangement, and but for magnetic metals and some other magnets set the film's thinning and inner displacements and each slab's far face, which DFT holds as they are. r²SCAN+rVV10 in our DFT code (PAW, 480 eV, dipole correction) relaxed up to 6 Å on each side of the interface, and the same atoms of each slab alone, for up to three pairs of endings. The values are those of the pair with the highest work of separation less the cost of its two cuts, which is the potential's less what the bare slabs gain in DFT. Band edges are those of the unstrained bulk crystals in HSE06, plus any spin–orbit shift from r²SCAN in VASP, lined up by the atoms' potentials in each slab's middle, and followed to the interface along any field there.", "check_against_measurements": {"summary": "The barriers were compared with published measurements on 249 pairs, whatever face was measured and with a pair's two barriers related by its measured gap, and were 0.45 eV off for electrons and 0.53 for holes (root mean square), with the largest misses on wide gaps. Their differences between two substrates under one metal beat predicting none, though for electrons only narrowly without the gaps of over 5 eV, but those between two metals on one substrate didn't: they were 0.44 eV off against 0.38, though 70% of those measured at 0.2 eV or more had the right sign. The works were compared with those of 62 pairs, mostly from liquid drops on ceramics or glass and then raised by 28% (the median by which the solid metals' calculated surface energies exceed their liquids' measured surface tensions), and were 0.76 J/m² too high on average, most of all on nitrides, SiC and diamond, and their differences were worse than predicting none (1.04 against 0.54 J/m²). The dipole is unchecked. Where two metals' barriers were calculated to differ by 0.65 eV or more, the measured difference was typically a third of that, so a ranking of metals is the calculation's, and may not hold in real contacts. The 25 electron barriers that were calculated at 0.6 eV or less, with 1.5 eV or more for holes, were 0.5 eV too low on average. About a fifth of the library was added after this comparison: most of its magnets, ordered alloys and semimetals, every crystal of over 24 atoms, and those with Pr, Nd or a noble gas. Eleven electron barriers with those metals, seven of them Cr's, were then 0.77 eV off, or 0.43 without Cr on BN, which was 2.2 eV too low. Three more were stopped unfinished.", "properties": {"electron barrier": {"bar": "missed, with an error in a change of substrate of 0.63 eV, against a bar of 0.40 and 1.31 for predicting no change", "least_change_taken_as_resolved": "0.65 eV"}, "hole barrier": {"bar": "missed, with an error in a change of substrate of 0.80 eV, against a bar of 0.40 and 1.71 for predicting no change", "least_change_taken_as_resolved": "0.8 eV"}}, "failed": {"a barrier's change between two metals on one substrate": "an error of 0.44 eV, against a bar of 0.40 and 0.38 for predicting no change", "work of separation": "an error in a change of 1.04 J/m², against a bar of 0.45 and 0.54 for predicting no change"}}, "known_limit": "Against measurements of liquid metals on crystals with a gap, this method's works of separation did worse than predicting no change. They are those of ideal, clean faces, and can be many times the measured ones, above all on diamond, SiC and nitrides. Our DFT code often warns that a k-mesh, which is shifted off Γ, lacks the crystal's symmetry. For 107 bulk crystals with that warning, the HSE06 gaps were within 0.1 eV of VASP's. Its effect on the slabs is untested.", "warnings": ["Only those faces of SrBi₂Ta₂O₉ that have small cells were tried, so it may have one of lower energy.", "Nothing tests how far the two crystals would react in time, or whether this interface could be grown. Other faces, endings or oxygen contents can give very different values."], "caution": "Some of these results are doubtful; see the notes after them.", "substrate": {"formula": "SrBi2Ta2O9", "space_group": "Cmc2_1", "lattice_lengths_A": [24.755, 5.533, 5.518], "face": "(110)", "cells_in_the_ending": 1, "outer_planes_before_relaxing": "O, BiO at 1.0 Å, TaO₂ at 1.5 Å, SrO₂ at 1.9 Å (the cut goes through a plane of BiO₃, and leaves it partly filled, with O)", "on_the_relaxed_bare_face": "each element's outermost atom lies at a depth of 0.0 Å for O, 0.8 Å for Bi, 1.1 Å for Ta and 1.3 Å for Sr", "hse06_gap_eV": 3.74, "r2scan_rvv10_gap_without_spin_orbit_coupling_eV": 2.9, "spin_orbit_coupling_included": true, "bare_ionisation_energy_eV": 7.33, "bare_electron_affinity_eV": 3.59}, "film": {"formula": "Zr", "space_group": "P6_3/mmc", "lattice_lengths_A": [3.236, 3.236, 5.14], "face": "(0001)", "cells_in_the_ending": 1, "outer_planes_before_relaxing": "Zr, Zr at 2.6 Å", "note": "The lattice lengths are the unstrained crystal's, and the bare levels the strained film's.", "bare_work_function_eV": 4.41}, "fit": "8 cells of Zr(0001) on 1 of SrBi₂Ta₂O₉(110), with [1-100] along [001], in 70.0 Å² and 152 atoms; the film is strained by −1.6% and −2.0% in the plane and +1.2% along its normal", "values": {"electron_barrier_eV": 0.19, "hole_barrier_eV": 3.55, "work_of_separation_J_per_m2": 3.97, "shortest_distance_across_A": 2.04, "interface_dipole_eV": 0.63}, "standard_errors": {"work_of_separation_J_per_m2": 0.03, "electron_barrier_eV": 0.2, "hole_barrier_eV": 0.2, "interface_dipole_eV": 0.21, "shortest_distance_across_A": 0.01}, "definitions": {"electron_barrier_eV": "The substrate's conduction edge less the Fermi level.", "hole_barrier_eV": "The Fermi level less the substrate's valence edge.", "work_of_separation_J_per_m2": "The energy to part the interface into two relaxed slabs, with the film still strained.", "shortest_distance_across_A": "The shortest distance between an atom of the substrate and one of the film.", "interface_dipole_eV": "How far joining raises the film's levels against the substrate's, from where a common vacuum level puts them.", "standard_errors": "Rough allowances for tied endings, a field in a slab, charge in r²SCAN's bands or a semimetal's gap on the k-mesh. They aren't statistical, and leave out the method's own error."}, "search": ["the learned potential PET-MAD, with D3's dispersion, relaxed 48 placings of 3 pairs of endings, and has a work of separation of 3.21 J/m² for this one", "SrBi₂Ta₂O₉ ends, before relaxing and in one cell of its face, in O, BiO at 1.0 Å, TaO₂ at 1.5 Å, SrO₂ at 1.9 Å (the cut goes through a plane of BiO₃, and leaves it partly filled, with O)", "Zr ends, before relaxing and in one cell of its face, in Zr, Zr at 2.6 Å"], "other_endings": ["in the same DFT with SrBi₂Ta₂O₉ ending in O, BiO at 0.8 Å, TaO₂ at 1.3 Å, SrO₂ at 1.7 Å (the cut goes through a plane of BiO₂, and leaves it partly filled, with O), which ranks 0.07 J/m² behind: electron barrier 0.20 eV, hole barrier 3.53 eV, dipole +0.77 eV and work of separation 3.90 J/m², with a bare ionisation energy of 7.17 eV for SrBi₂Ta₂O₉ and Zr–O nearest across (its joined cell's furthest atom, of O, moved 3.01 Å; less sure, for charge in r²SCAN's own bands, a rearranged joined cell and the start of a reaction or of mixing)", "another pair of endings ties with the first, in this ranking or in the potential's alone, so its values could have come first"], "bonding": "shortest distance across 2.04 Å (Zr–O, the film's atom first); contacts within 1.17 times their covalent radii and 0.7 Å of both atoms' shortest: Zr–O 24.3 per nm² at 2.04–2.33 Å, Zr–Ta 1.4 per nm² at 2.91 Å, Zr–Bi 1.4 per nm² at 2.94 Å", "structure": {"cell_A": [[5.518, 0.0, 0.0], [0.0, 12.683, 0.0], [0.0, 0.0, 48.0]], "symbols": "O O Bi O Ta O O Sr O Ta O O O Bi Bi O O O Ta O Sr O O Ta O O Bi O O Bi O O Ta O O Sr O Ta O O O Bi Bi O O O Ta O Sr O O Ta O O Bi O O Bi O O Ta O O Sr O Ta O O O Bi Bi O O O Ta O Sr O O Ta O O Bi O O Bi O O Ta O O Sr O Ta O O O Bi Bi O O O Ta O Sr O O Ta O Bi O O Zr Zr Zr Zr Zr Zr Zr Zr Zr Zr Zr Zr Zr Zr Zr Zr Zr Zr Zr Zr Zr Zr Zr Zr Zr Zr Zr Zr Zr Zr Zr Zr Zr Zr Zr Zr Zr Zr Zr Zr", "substrate_atoms": 112, "positions_from_the_learned_potential_A": [[1.29, 2.88, 7.21], [1.29, 6.8, 8.04], [5.27, 12.46, 8.06], [3.26, 0.93, 8.11], [2.68, 2.72, 8.36], [3.15, 4.7, 8.28], [1.18, 10.9, 8.82], [0.08, 4.67, 8.47], [4.05, 10.92, 8.83], [2.62, 6.5, 9.23], [1.6, 2.76, 9.87], [4.35, 2.81, 9.74], [2.97, 8.2, 9.92], [5.34, 9.42, 9.88], [2.55, 11.75, 10.21], [0.13, 0.38, 10.06], [1.51, 5.7, 10.49], [4.31, 5.87, 10.47], [0.05, 2.05, 11.01], [1.32, 10.31, 11.43], [2.89, 3.95, 11.59], [4.07, 10.3, 11.49], [0.14, 3.88, 11.82], [0.05, 5.98, 11.91], [0.29, 7.83, 11.95], [1.54, 1.56, 12.31], [2.53, 8.77, 12.34], [4.3, 1.58, 12.39], [1.6, 5.7, 13.17], [5.3, 11.14, 13.26], [4.36, 5.65, 13.4], [2.91, 12.07, 13.66], [2.83, 1.27, 13.73], [2.89, 3.37, 13.96], [1.3, 9.64, 14.12], [0.03, 3.32, 14.17], [4.06, 9.62, 14.22], [2.83, 5.37, 14.65], [1.41, 1.36, 15.07], [4.17, 1.33, 15.24], [2.91, 7.1, 15.38], [5.3, 8.11, 15.42], [2.55, 10.61, 15.64], [0.15, 11.62, 15.67], [1.41, 4.71, 15.82], [4.17, 4.67, 15.98], [0.07, 0.67, 16.41], [1.3, 9.1, 16.83], [2.79, 2.71, 16.89], [4.06, 9.08, 16.94], [0.13, 2.67, 17.1], [0.07, 4.77, 17.33], [0.15, 6.65, 17.4], [1.6, 0.39, 17.66], [2.55, 7.58, 17.79], [4.36, 0.34, 17.89], [1.6, 4.49, 18.57], [5.3, 9.93, 18.66], [4.36, 4.44, 18.8], [2.91, 10.86, 19.06], [2.83, 0.06, 19.13], [2.89, 2.16, 19.36], [1.3, 8.43, 19.52], [0.03, 2.11, 19.57], [4.06, 8.41, 19.62], [2.83, 4.16, 20.05], [1.41, 0.16, 20.47], [4.17, 0.12, 20.64], [2.91, 5.89, 20.78], [5.3, 6.9, 20.82], [2.55, 9.4, 21.04], [0.15, 10.41, 21.07], [1.41, 3.5, 21.22], [4.17, 3.46, 21.38], [0.07, 12.14, 21.81], [1.3, 7.89, 22.23], [2.79, 1.51, 22.29], [4.06, 7.87, 22.34], [0.13, 1.46, 22.5], [0.07, 3.56, 22.73], [0.15, 5.44, 22.8], [1.6, 11.86, 23.05], [2.55, 6.37, 23.19], [4.36, 11.81, 23.29], [1.58, 3.26, 23.99], [5.36, 8.73, 23.95], [4.3, 3.16, 24.12], [2.73, 9.7, 24.54], [2.86, 11.64, 24.53], [2.88, 0.93, 24.8], [1.27, 7.32, 24.93], [0.06, 0.96, 24.93], [4.05, 7.36, 25.12], [2.87, 3.1, 25.43], [1.47, 11.66, 26.02], [4.19, 11.55, 26.07], [3.04, 4.91, 25.9], [4.87, 5.93, 26.56], [2.44, 8.5, 26.29], [0.26, 9.26, 26.69], [1.42, 2.35, 26.55], [4.2, 2.42, 26.69], [0.13, 11.02, 27.29], [0.92, 7.81, 29.25], [2.9, 0.44, 27.51], [4.02, 6.91, 28.31], [0.08, 0.37, 27.84], [0.15, 2.39, 28.07], [5.12, 4.24, 28.68], [2.26, 4.24, 28.93], [4.32, 10.95, 28.93], [4.19, 1.78, 29.41], [2.68, 4.71, 40.79], [3.61, 3.12, 38.34], [2.69, 4.71, 35.71], [3.47, 3.0, 33.35], [2.51, 5.04, 31.54], [2.68, 7.88, 40.79], [3.61, 6.3, 38.34], [2.69, 7.88, 35.71], [4.01, 6.75, 32.9], [2.81, 7.67, 29.96], [5.44, 6.3, 40.79], [0.85, 4.71, 38.34], [5.44, 6.3, 35.71], [0.52, 4.67, 33.35], [5.44, 6.12, 29.87], [2.68, 11.05, 40.79], [3.61, 9.47, 38.34], [2.69, 11.06, 35.71], [3.65, 9.56, 32.84], [2.63, 10.97, 30.29], [5.44, 9.47, 40.79], [0.85, 7.88, 38.34], [5.44, 9.47, 35.71], [1.15, 7.82, 32.98], [5.48, 9.47, 30.1], [2.68, 1.54, 40.79], [3.61, 12.64, 38.34], [2.69, 1.54, 35.71], [3.58, 12.59, 32.94], [2.49, 1.69, 30.67], [5.44, 12.64, 40.79], [0.85, 11.05, 38.34], [5.44, 12.64, 35.71], [0.86, 11.07, 32.89], [5.46, 0.03, 30.03], [5.44, 3.13, 40.79], [0.85, 1.54, 38.34], [5.44, 3.13, 35.71], [0.71, 1.48, 33.12], [5.16, 3.22, 30.77]], "relaxed_positions_A": [[1.29, 2.88, 7.21], [1.29, 6.8, 8.04], [5.27, 12.46, 8.06], [3.26, 0.93, 8.11], [2.68, 2.72, 8.36], [3.15, 4.7, 8.28], [1.18, 10.9, 8.82], [0.08, 4.67, 8.47], [4.05, 10.92, 8.83], [2.62, 6.5, 9.23], [1.6, 2.76, 9.87], [4.35, 2.81, 9.74], [2.97, 8.2, 9.92], [5.34, 9.42, 9.88], [2.55, 11.75, 10.21], [0.13, 0.38, 10.06], [1.51, 5.7, 10.49], [4.31, 5.87, 10.47], [0.05, 2.05, 11.01], [1.32, 10.31, 11.43], [2.89, 3.95, 11.59], [4.07, 10.3, 11.49], [0.14, 3.88, 11.82], [0.05, 5.98, 11.91], [0.29, 7.83, 11.95], [1.54, 1.56, 12.31], [2.53, 8.77, 12.34], [4.3, 1.58, 12.39], [1.6, 5.7, 13.17], [5.3, 11.14, 13.26], [4.36, 5.65, 13.4], [2.91, 12.07, 13.66], [2.83, 1.27, 13.73], [2.89, 3.37, 13.96], [1.3, 9.64, 14.12], [0.03, 3.32, 14.17], [4.06, 9.62, 14.22], [2.83, 5.37, 14.65], [1.41, 1.36, 15.07], [4.17, 1.33, 15.24], [2.91, 7.1, 15.38], [5.3, 8.11, 15.42], [2.55, 10.61, 15.64], [0.15, 11.62, 15.67], [1.41, 4.71, 15.82], [4.17, 4.67, 15.98], [0.07, 0.67, 16.41], [1.3, 9.1, 16.83], [2.79, 2.71, 16.89], [4.06, 9.08, 16.94], [0.13, 2.67, 17.1], [0.07, 4.77, 17.33], [0.15, 6.65, 17.4], [1.6, 0.39, 17.66], [2.55, 7.58, 17.79], [4.36, 0.34, 17.89], [1.6, 4.49, 18.57], [5.3, 9.93, 18.66], [4.36, 4.44, 18.8], [2.91, 10.86, 19.06], [2.83, 0.06, 19.13], [2.89, 2.16, 19.36], [1.3, 8.43, 19.52], [0.03, 2.11, 19.57], [4.06, 8.41, 19.62], [2.83, 4.16, 20.05], [1.41, 0.16, 20.47], [4.17, 0.12, 20.64], [2.91, 5.89, 20.78], [5.3, 6.9, 20.82], [2.55, 9.4, 21.04], [0.15, 10.41, 21.07], [1.41, 3.5, 21.22], [4.17, 3.46, 21.38], [0.07, 12.14, 21.81], [1.3, 7.89, 22.23], [2.79, 1.51, 22.29], [4.06, 7.87, 22.34], [0.13, 1.46, 22.5], [0.07, 3.56, 22.73], [0.15, 5.44, 22.8], [1.6, 11.86, 23.05], [2.55, 6.37, 23.19], [4.36, 11.81, 23.29], [1.49, 3.17, 24.02], [5.37, 8.67, 23.94], [4.28, 3.05, 24.06], [2.87, 9.67, 24.25], [2.86, 11.45, 24.51], [2.76, 0.88, 24.91], [1.23, 7.24, 24.88], [0.09, 0.93, 24.91], [4.06, 7.19, 24.82], [2.86, 3.09, 25.38], [1.45, 11.42, 26.07], [4.18, 11.48, 26.11], [3.01, 4.86, 25.68], [5.49, 5.87, 26.03], [3.5, 7.96, 26.99], [0.37, 9.45, 28.0], [1.49, 2.59, 26.81], [4.19, 2.38, 26.69], [0.1, 11.15, 27.38], [0.52, 7.79, 30.81], [2.85, 0.45, 27.51], [4.06, 8.09, 29.34], [0.13, 0.45, 27.81], [0.04, 2.52, 28.03], [5.22, 4.22, 28.77], [2.25, 5.62, 28.39], [4.15, 11.31, 29.06], [4.09, 1.81, 29.42], [2.32, 4.84, 40.98], [3.25, 3.25, 38.52], [2.33, 4.84, 35.9], [3.26, 3.12, 33.46], [2.5, 4.87, 31.23], [2.32, 8.01, 40.98], [3.25, 6.42, 38.52], [2.33, 8.01, 35.9], [3.18, 6.58, 33.44], [2.57, 8.0, 30.73], [5.08, 6.42, 40.98], [0.49, 4.84, 38.52], [5.09, 6.43, 35.9], [0.32, 4.82, 33.38], [5.08, 6.22, 29.67], [2.32, 11.18, 40.98], [3.25, 9.59, 38.52], [2.33, 11.18, 35.9], [3.25, 9.62, 33.24], [2.61, 11.25, 30.55], [5.08, 9.59, 40.98], [0.49, 8.01, 38.52], [5.09, 9.6, 35.9], [0.35, 7.91, 32.92], [5.38, 9.67, 30.09], [2.32, 1.67, 40.98], [3.25, 12.76, 38.52], [2.33, 1.67, 35.9], [3.36, 12.72, 33.19], [2.49, 1.76, 30.77], [5.08, 12.76, 40.98], [0.49, 11.18, 38.52], [5.09, 12.77, 35.9], [0.54, 11.15, 32.98], [5.5, 0.17, 30.08], [5.08, 3.25, 40.98], [0.49, 1.67, 38.52], [5.09, 3.26, 35.9], [0.54, 1.55, 33.23], [5.22, 3.3, 30.82]], "largest_force_eV_per_A": 0.067}, "notes_on_the_results": {"warnings": ["SrBi₂Ta₂O₉'s bare levels, and so the dipole, are those of its partly filled plane, and may be far from a real surface's. So may the line-up, where the crystals hardly bond.", "The Fermi level has reached r²SCAN's own conduction band, whose carriers hold it back, so the barriers are less sure. The edges are read just behind the relaxed atoms.", "The joined cell has rearranged, moving an atom of O in SrBi₂Ta₂O₉ by 3.5 Å, and another search could end elsewhere.", "The crystals have begun to react or mix, and the values include that. These atoms have lost at least half of their shortest bonds to their own crystal, and are bonded to the other: 2 Bi of SrBi₂Ta₂O₉ (from O to Zr) and 2 O of SrBi₂Ta₂O₉ (from Bi to Zr)."]}, "run_times": ["structure search with the learned potential PET-MAD and D3 (152 atoms): 703 s on 16 vCPUs (AMD EPYC).", "r²SCAN+rVV10 potentials and edges of a bulk crystal in our DFT code (28 atoms): 16 s on 16 vCPUs (AMD EPYC).", "HSE06 band edges of a bulk crystal in our DFT code (28 atoms): 33 s on 60 vCPUs (AMD EPYC).", "r²SCAN+rVV10 relaxation of a slab in our DFT code, 5 runs (40 to 152 atoms): 65 to 1,710 s each on 16 vCPUs (AMD EPYC, Intel Xeon).", "r²SCAN+rVV10 single point of a slab in our DFT code, 2 runs (152 atoms): 185 to 305 s each on 60 vCPUs (Intel Xeon).", "r²SCAN+rVV10 single point of a slab in our DFT code, 3 runs (40 to 112 atoms): 102 to 388 s each on 16 vCPUs (Intel Xeon)."]}